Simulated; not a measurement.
{"property": "energy of slip along a plane", "host": "CdTe", "host_structure": "zinc-blende", "slip": "slip by 1/2[1 -1 0] on (1 1 1), in the shuffle set", "condition": "2×10²⁰ free holes per cm³", "series": ["The slip by 1/2[1 -1 0] on (1 1 1), in the shuffle set in zinc-blende CdTe, by free carriers"], "definition": "It's the generalised stacking-fault energy: the excess over the perfect crystal, for each unit of area, as the crystal above a plane slips on that below. Its highest value is the unstable fault energy, and isn't a dislocation's Peierls barrier. On the straight path the atoms and the cell relax only along the normal. Its second half mirrors its first. On the free path they also relax sideways, at right angles to the vector. No atom relaxes along the vector, and the plane keeps its smallest cell, so a lower route may exist. The carriers have a uniform background of opposite charge in place of dopants, in the neutral crystal's lattice. The smearing weakens their binding, and a deep level can draw only on the carriers of this short cell.", "method": "r²SCAN, with plane waves and PAW, in a leaning periodic cell of 12 atoms with no vacuum, and one slip plane in its 23 Å. The learned potential PET-MAD mapped 187 shifts, up to 1.6 Å to either side of the straight path, in the unstrained neutral crystal. Its lowest route gave the free path's starts. The plane waves faded out smoothly about a cutoff of 390 eV, with Gaussian smearing of 0.1 eV, and energies are taken to zero width. It was relaxed on 8×8×1 (generalised) k-points, and its energy is on 18×18×2 (generalised). The DFT code's search for lower electronic states ran on each final structure, and included magnetic ones. HSE06, PBEsol and LDA repeated the highest points as single points on r²SCAN's structures, at 300, 300 and 300 eV. The structures were scaled by 0.990 for PBEsol and 0.977 for LDA, which brings the pure host to that functional's own volume. HSE06 took the coarser mesh, and its energies add r²SCAN's change from that to the finer one. There is no spin–orbit coupling, and no vibration or temperature. Neighbours are listed out to 3.46 Å, or to 1.22 times the nearest one's distance if that is more.", "known_errors": "The energy of slip hasn't been checked against measurements. Cells half as long again moved six curves' tops by 0.3% on average. A search on a wider grid, with about four times the points, found no lower unbroken path for any of 20 curves drawn at random. The effect of strain or of carriers hasn't been checked against measurements.", "geometry_r2SCAN": {"vector_in_the_printed_cells_ang": [2.318, -4.016, 0.0], "its_length_ang": 4.637, "gap_between_the_atomic_planes_ang": 2.839}, "straight_path": {"highest_energy_mJ_per_m2": {"r2SCAN": 478, "HSE06": 503, "PBEsol": 455, "LDA": 485}, "agreement": "The methods agree on the sign. They span 48, or 10% of their mean size.", "its_share_of_the_vector": 0.5, "steepest_slope_r2SCAN_GPa": 3.54, "curve_r2SCAN": {"share_of_the_vector": [0.062, 0.125, 0.188, 0.25, 0.312, 0.375, 0.438, 0.5], "energy_mJ_per_m2": [10.0, 40.5, 92.2, 166, 259, 360, 445, 478], "restoring_stress_GPa": [0.7, 1.41, 2.16, 2.91, 3.46, 3.4, 2.21, 0.0], "expansion_along_the_normal_ang": [0.0, -0.01, -0.04, -0.06, -0.08, -0.09, -0.08, -0.07], "shortest_distance_across_the_plane_ang": ["Cd–Te 2.84", "Cd–Te 2.86", "Cd–Te 2.88", "Cd–Te 2.93", "Cd–Te 3.00", "Cd–Te 3.12", "Cd–Te 3.28", "Cd–Te 3.47"]}, "at_the_highest_point_r2SCAN": {"on_the_coarser_mesh_mJ_per_m2": 481, "nearest_inequivalent_atoms": [{"element": "Cd", "height_ang": -5.17, "neighbours_ang": "3 Te at 2.837, 1 Te at 2.854", "bader_charge_e": 0.61}, {"element": "Te", "height_ang": -2.32, "neighbours_ang": "1 Cd at 2.854, 3 Cd at 2.866", "bader_charge_e": -0.57}, {"element": "Cd", "height_ang": -1.29, "neighbours_ang": "3 Te at 2.866, 2 Te at 3.474", "bader_charge_e": 0.69}, {"element": "Te", "height_ang": 1.29, "neighbours_ang": "3 Cd at 2.877, 2 Cd at 3.474", "bader_charge_e": -0.7}, {"element": "Cd", "height_ang": 2.35, "neighbours_ang": "1 Te at 2.835, 3 Te at 2.877", "bader_charge_e": 0.61}, {"element": "Te", "height_ang": 5.18, "neighbours_ang": "4 Cd at 2.837", "bader_charge_e": -0.6}], "cell_ang": [[4.637, 0.0, 0.0], [2.318, 4.016, 0.0], [-1.159, 2.008, 22.649]], "atoms_ang": ["Te 2.318 4.016 1.456", "Cd 2.318 1.339 2.395", "Te 2.318 1.339 5.242", "Cd 4.637 2.677 6.179", "Te 4.637 2.677 9.034", "Cd 2.318 4.016 10.057", "Te 3.478 2.008 12.644", "Cd 1.159 3.346 13.699", "Te 1.159 3.346 16.534", "Cd 3.478 4.685 17.475", "Te 3.478 4.685 20.318", "Cd 3.478 2.008 21.262"]}}, "free_path": {"highest_energy_mJ_per_m2": {"r2SCAN": 404, "HSE06": 443, "PBEsol": 387, "LDA": 409}, "agreement": "The methods agree on the sign. They span 56, or 14% of their mean size.", "its_share_of_the_vector": 0.5, "curve_r2SCAN": {"share_of_the_vector": [0.062, 0.125, 0.188, 0.25, 0.312, 0.375, 0.438, 0.5, 0.562, 0.625, 0.688, 0.75, 0.812, 0.875, 0.938], "energy_mJ_per_m2": [10.0, 40.1, 90.0, 158, 239, 320, 381, 404, 381, 320, 239, 158, 90.0, 40.1, 10.0], "restoring_stress_GPa": [0.69, 1.39, 2.05, 2.61, 2.87, 2.56, 1.52, 0.0, -1.52, -2.56, -2.87, -2.61, -2.05, -1.38, -0.69], "expansion_along_the_normal_ang": [0.0, -0.01, -0.04, -0.08, -0.13, -0.18, -0.22, -0.24, -0.22, -0.18, -0.13, -0.08, -0.04, -0.01, 0.0], "move_to_the_side_ang": [-0.01, -0.05, -0.12, -0.22, -0.36, -0.53, -0.7, -0.78, -0.7, -0.53, -0.36, -0.22, -0.12, -0.05, -0.01], "shortest_distance_across_the_plane_ang": ["Cd–Te 2.84", "Cd–Te 2.86", "Cd–Te 2.88", "Cd–Te 2.93", "Cd–Te 2.99", "Cd–Te 3.09", "Cd–Te 3.24", "Cd–Te 3.43", "Cd–Te 3.24", "Cd–Te 3.09", "Cd–Te 2.99", "Cd–Te 2.93", "Cd–Te 2.88", "Cd–Te 2.86", "Cd–Te 2.84"]}, "at_the_highest_point_r2SCAN": {"on_the_coarser_mesh_mJ_per_m2": 406, "nearest_inequivalent_atoms": [{"element": "Cd", "height_ang": -5.06, "neighbours_ang": "2 Te at 2.835, 1 Te at 2.843, 1 Te at 2.851", "bader_charge_e": 0.62}, {"element": "Te", "height_ang": -2.21, "neighbours_ang": "1 Cd at 2.820, 1 Cd at 2.851, 2 Cd at 2.874", "bader_charge_e": -0.57}, {"element": "Cd", "height_ang": -1.21, "neighbours_ang": "1 Te at 2.820, 2 Te at 2.874, 2 Te at 3.429", "bader_charge_e": 0.69}, {"element": "Te", "height_ang": 1.21, "neighbours_ang": "1 Cd at 2.846, 2 Cd at 2.906, 2 Cd at 3.429", "bader_charge_e": -0.71}, {"element": "Cd", "height_ang": 2.29, "neighbours_ang": "1 Te at 2.834, 1 Te at 2.846, 2 Te at 2.906", "bader_charge_e": 0.62}, {"element": "Te", "height_ang": 5.12, "neighbours_ang": "3 Cd at 2.836, 1 Cd at 2.839", "bader_charge_e": -0.6}], "cell_ang": [[4.637, 0.0, 0.0], [2.318, 4.016, 0.0], [-1.838, 1.616, 22.473]], "atoms_ang": ["Te 2.399 4.062 1.545", "Cd 2.398 1.385 2.486", "Te 2.414 1.394 5.331", "Cd 4.738 2.735 6.271", "Te 4.635 2.676 9.119", "Cd 2.284 3.996 10.114", "Te 2.827 1.632 12.538", "Cd 0.472 2.949 13.615", "Te 0.566 3.004 16.447", "Cd 2.885 4.343 17.388", "Te 2.881 4.340 20.231", "Cd 2.880 1.663 21.176"]}}, "perfect_crystal_r2SCAN": {"space_group": "F-43m (216)", "unstrained_cell_to_which_the_indices_refer": {"a_ang": 6.558, "b_ang": 6.558, "c_ang": 6.558, "alpha": 90.0, "beta": 90.0, "gamma": 90.0}, "bulk_modulus_at_fixed_shape_and_sites_GPa": 40, "unstrained_gap_eV": 1.17, "atoms": [{"element": "Te", "neighbours_ang": "4 Cd at 2.839", "bader_charge_e": -0.61}, {"element": "Cd", "neighbours_ang": "4 Te at 2.839", "bader_charge_e": 0.62}]}, "run_times": ["r²SCAN relaxation of the perfect crystal, in the DFT code (2 atoms): 9 s on 8 vCPUs (AMD EPYC).", "a search of paths of slip on the learned potential PET-MAD (6 atoms): 25 s on 16 vCPUs (AMD EPYC).", "r²SCAN single points of the perfect crystal, in the DFT code (12 atoms): 110 s on 8 vCPUs (AMD EPYC 9755).", "r²SCAN relaxations and single points along a slip, in the DFT code, 3 runs (12 atoms): 234 to 2,342 s each on 16 vCPUs (AMD EPYC, Intel Xeon 6975P-C).", "HSE06 single points on r²SCAN's structures, in the DFT code (12 atoms): 367 s on 16 vCPUs (Intel Xeon).", "PBEsol search for the perfect crystal's volume, in the DFT code (2 atoms): 4 s on 8 vCPUs (AMD EPYC).", "PBEsol single points on r²SCAN's structures, in the DFT code (12 atoms): 90 s on 16 vCPUs (AMD EPYC).", "LDA search for the perfect crystal's volume, in the DFT code (2 atoms): 3 s on 8 vCPUs (AMD EPYC).", "LDA single points on r²SCAN's structures, in the DFT code (12 atoms): 169 s on 16 vCPUs (AMD EPYC)."]}